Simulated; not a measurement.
{"formula": "SrAgP3O9", "space_group": "P-1", "property": "elastic stiffness", "method": {"name": "r²SCAN, from the stresses under strains of about 1% with the atoms relaxed, at 0 K", "program": "dft", "known_error": "In our tests of r²SCAN on semiconductors and insulators without moments, the bulk modulus was typically 6% from the measured one (167 crystals), and the shear modulus 4%, mostly too high (57)."}, "notes": ["The constants are the independent ones, in Voigt's notation, with x along a and y in the plane of a and b.", "The first three moduli are a polycrystal's, as Hill's means of Reuss's and Voigt's bounds, and they give the sound speeds and the Debye temperature. The hydrostatic bulk modulus is a single crystal's, in the limit of zero pressure. The minimum conductivity is Cahill's estimate of what vibrations alone would carry in the same solid fully disordered, at high temperature, and isn't the crystal's.", "An elastically stable crystal can still have unstable vibrations.", "The remaining notes are on the crystal's structure and ground state.", "r²SCAN puts Cu's and Ag's filled d levels too high, so such a compound's gap is typically 0.8 to 1.5 eV too narrow, and can close."], "structure": {"cell": {"a": 6.804, "b": 7.193, "c": 7.871, "alpha": 83.58, "beta": 81.33, "gamma": 83.99}, "sites": [["Ag", "2i", 0.0184, 0.1031, 0.1543], ["Sr", "2i", 0.4957, 0.7674, 0.8592], ["P", "2i", 0.1078, 0.6128, 0.2259], ["P", "2i", 0.3072, 0.8277, 0.4425], ["P", "2i", 0.3311, 0.2884, 0.7747], ["O", "2i", 0.1263, 0.3531, 0.7058], ["O", "2i", 0.1634, 0.7543, 0.076], ["O", "2i", 0.1611, 0.41, 0.2086], ["O", "2i", 0.1915, 0.6635, 0.3938], ["O", "2i", 0.2652, 0.8333, 0.6329], ["O", "2i", 0.2771, 0.0025, 0.325], ["O", "2i", 0.3214, 0.1093, 0.8932], ["O", "2i", 0.4118, 0.4413, 0.849], ["O", "2i", 0.4612, 0.2531, 0.5921]], "relaxed_in": "r²SCAN", "starting_structure": "a guess, made by putting other elements into another crystal's structure, and relaxing or resizing it with learned potentials"}, "values": {"bulk_modulus_GPa": 59.0, "shear_modulus_GPa": 24.3, "young_modulus_GPa": 64.2, "poisson_ratio": 0.32, "elastically_stable": true, "elastic_constants_GPa": {"C11": 158, "C12": 38.9, "C13": 42.2, "C22": 95.4, "C23": 37.9, "C33": 76.1, "C44": 19.7, "C55": 21.1, "C66": 23.2, "C14": 5.6, "C15": 0.0, "C16": -24.4, "C24": -0.4, "C25": -0.8, "C26": -4.9, "C34": 1.7, "C35": 8.6, "C36": -2.1, "C45": 1.6, "C46": 1.7, "C56": 1.7}, "density_g_per_cm3": 3.81, "hydrostatic_bulk_modulus_GPa": 54.9, "bulk_modulus_bounds_GPa": [54.9, 63.1], "shear_modulus_bounds_GPa": [21.8, 26.9], "universal_anisotropy_index": 1.3, "bulk_over_shear_modulus": 2.42, "young_moduli_along_x_y_z_GPa": [106, 73.0, 51.7], "linear_compressibilities_along_x_y_z_per_TPa": [3.53, 5.76, 8.95], "longitudinal_sound_speed_km_per_s": 4.9, "transverse_sound_speed_km_per_s": 2.53, "mean_sound_speed_km_per_s": 2.83, "debye_temperature_K": 354, "minimum_lattice_thermal_conductivity_W_per_m_K": 0.98}, "ground_state": {"method": "r²SCAN", "program": "dft", "energy_above_hull_meV_per_atom": 0, "magnetic_order": "none"}, "run_times": {"this_property": ["r²SCAN relaxation in a fixed cell for the elastic constants, 13 runs (28 atoms, 54 k-points): from 23 s (4 steps) to 48 s (7 steps) on 16 vCPUs (AMD EPYC), summing to 7.4 min."]}}